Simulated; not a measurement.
{"material": "Pnma SnS(100) on R-3m Ge₄As₂Te₇(0001)", "family": "junctions of semiconductors and insulators", "design": {"substrate": "Ge4As2Te7", "film": "SnS", "fit": 1}, "method": "One abrupt interface between two stoichiometric slabs in vacuum, at 0 K, with the film strained to the substrate. Indices are on the axes of each space group's standard setting. Each crystal was relaxed beforehand in r²SCAN+rVV10 in VASP. The learned potential PET-MAD ranked its faces and endings, and with D3 chose the arrangement, and but for magnetic metals and some other magnets set the film's thinning and inner displacements and each slab's far face, which DFT holds as they are. r²SCAN+rVV10 in our DFT code (PAW, 480 eV, dipole correction) relaxed up to 6 Å on each side of the interface, and the same atoms of each slab alone, for up to three pairs of endings. The values are those of the pair with the highest work of separation less the cost of its two cuts, which is the potential's less what the bare slabs gain in DFT. Band edges are those of the unstrained bulk crystals in HSE06, plus any spin–orbit shift, lined up by the atoms' potentials in each slab's middle, and followed to the interface along any field there. The spin–orbit shifts of Ge₄As₂Te₇ are HSE06's own, on that build. They're how far the whole zone's edges move, against the mean potential, when the coupling is turned on. The spin–orbit shifts of SnS are from r²SCAN in VASP.", "check_against_measurements": {"summary": "The valence offsets were compared with published measurements on 103 pairs, whatever face was measured, and the conduction offsets on 40, many of them derived from measured gaps. They were 0.91 and 0.93 eV off (root mean square). Half of the valence offsets were within 0.38 eV, but 19 missed by over 1 eV, and the worst by 3.9 eV. Sorted afterwards, those with a face that is said to be made neutral by a partly filled plane, or with a warning of a field, did no better than predicting no change, and those with a gap of over 6 eV were about 1.2 eV off. The work and the dipole are unchecked. About a fifth of the library was added after this comparison: most of its magnets, ordered alloys and semimetals, every crystal of over 24 atoms, and those with Pr, Nd or a noble gas.", "properties": {"valence offset": {"bar": "missed, with a mean error in a change of 0.92 eV, against a bar of 0.35 and 1.76 for predicting no change", "least_change_taken_as_resolved": "0.95 eV"}, "conduction offset": {"bar": "missed, with a mean error in a change of 0.70 eV, against a bar of 0.35 and 1.42 for predicting no change", "least_change_taken_as_resolved": "0.95 eV"}}}, "known_limit": "Our DFT code often warns that a k-mesh, which is shifted off Γ, lacks the crystal's symmetry. For 107 bulk crystals with that warning, the HSE06 gaps were within 0.1 eV of VASP's. Its effect on the slabs is untested.", "warnings": ["Nothing tests how far the two crystals would react in time, or whether this interface could be grown. Other faces, endings or oxygen contents can give very different values."], "caution": "Some of these results are doubtful; see the notes after them.", "substrate": {"formula": "Ge4As2Te7", "space_group": "R-3m", "lattice_lengths_A": [4.142, 4.142, 70.963], "face": "(0001)", "cells_in_the_ending": 1, "outer_planes_before_relaxing": "Te, As at 1.5 Å", "on_the_relaxed_bare_face": "each element's outermost atom lies at a depth of 0.0 Å for Te, 1.5 Å for As and 5.1 Å for Ge", "hse06_gap_eV": 0.12, "r2scan_rvv10_gap_without_spin_orbit_coupling_eV": 0.11, "spin_orbit_coupling_included": true, "bare_ionisation_energy_eV": 4.51, "bare_electron_affinity_eV": 4.38}, "film": {"formula": "SnS", "space_group": "Pnma", "lattice_lengths_A": [11.164, 3.962, 4.426], "face": "(100)", "cells_in_the_ending": 1, "outer_planes_before_relaxing": "Sn, S at 0.3 Å, S at 2.6 Å, Sn at 2.9 Å", "on_the_relaxed_bare_face": "each element's outermost atom lies at a depth of 0.0 Å for Sn and 0.3 Å for S", "note": "The lattice lengths are the unstrained crystal's, and the bare levels the strained film's.", "hse06_gap_eV": 1.13, "r2scan_rvv10_gap_without_spin_orbit_coupling_eV": 1.05, "spin_orbit_coupling_included": true, "bare_ionisation_energy_eV": 4.71, "bare_electron_affinity_eV": 3.58}, "fit": "5 cells of SnS(100) on 6 of Ge₄As₂Te₇(0001), with [010] along [1-210], in 89.2 Å² and 158 atoms; the film is strained by +4.5% and −2.7% in the plane and −0.2% along its normal", "values": {"valence_offset_eV": -0.26, "conduction_offset_eV": 0.74, "work_of_separation_J_per_m2": 0.32, "shortest_distance_across_A": 3.45, "interface_dipole_eV": -0.05, "alignment": "straddling (type I), with the lower conduction edge in Ge₄As₂Te₇ and the higher valence edge in Ge₄As₂Te₇"}, "standard_errors": {}, "definitions": {"valence_offset_eV": "The film's valence edge less the substrate's.", "conduction_offset_eV": "The film's conduction edge less the substrate's.", "work_of_separation_J_per_m2": "The energy to part the interface into two relaxed slabs, with the film still strained.", "shortest_distance_across_A": "The shortest distance between an atom of the substrate and one of the film.", "interface_dipole_eV": "How far joining raises the film's levels against the substrate's, from where a common vacuum level puts them."}, "search": ["the learned potential PET-MAD, with D3's dispersion, relaxed 32 placings, and has a work of separation of 0.31 J/m² for this one", "Ge₄As₂Te₇ ends, before relaxing and in one cell of its face, in Te, As at 1.5 Å", "SnS ends, before relaxing and in one cell of its face, in Sn, S at 0.3 Å, S at 2.6 Å, Sn at 2.9 Å"], "other_endings": [], "bonding": "shortest distance across 3.45 Å (Sn–Te, the film's atom first); contacts within 1.17 times their covalent radii and 0.7 Å of both atoms' shortest: none", "structure": {"cell_A": [[4.142, 0.0, 0.0], [0.0, 21.524, 0.0], [0.0, 0.0, 57.6]], "symbols": "Te As Te Ge Te Ge Te Ge Te Ge Te As Te Te As Te Ge Te Ge Te Ge Te Ge Te As Te Te As Te Ge Te Ge Te Ge Te Ge Te As Te Te As Te Ge Te Ge Te Ge Te Ge Te As Te Te As Te Ge Te Ge Te Ge Te Ge Te As Te Te As Te Ge Te Ge Te Ge Te Ge Te As Te Sn S S Sn Sn S S Sn Sn S S Sn Sn S S Sn Sn S S Sn Sn S S Sn Sn S S Sn Sn S S Sn Sn S S Sn Sn S S Sn Sn S S Sn Sn S S Sn Sn S S Sn Sn S S Sn Sn S S Sn Sn S S Sn Sn S S Sn Sn S S Sn Sn S S Sn Sn S S Sn", "substrate_atoms": 78, "positions_from_the_learned_potential_A": [[0.0, 0.0, 7.0], [0.0, 2.39, 8.54], [2.08, 1.2, 10.38], [0.0, 0.0, 12.04], [0.0, 2.39, 13.84], [2.07, 1.2, 15.55], [0.0, 0.0, 17.31], [0.0, 2.39, 19.07], [2.07, 1.2, 20.78], [2.07, 3.59, 22.58], [4.14, 2.39, 24.23], [2.06, 1.2, 26.08], [2.06, 3.6, 27.61], [2.07, 3.59, 7.0], [2.07, 5.98, 8.54], [0.0, 4.78, 10.38], [2.07, 3.59, 12.04], [2.07, 5.98, 13.84], [4.14, 4.78, 15.55], [2.07, 3.59, 17.31], [2.07, 5.98, 19.07], [4.14, 4.78, 20.78], [4.14, 7.17, 22.58], [2.07, 5.98, 24.25], [4.14, 4.76, 26.08], [4.14, 7.13, 27.61], [0.0, 7.18, 7.0], [0.0, 9.57, 8.54], [2.08, 8.37, 10.38], [0.0, 7.17, 12.04], [0.0, 9.57, 13.84], [2.07, 8.37, 15.55], [0.0, 7.17, 17.31], [0.0, 9.57, 19.07], [2.07, 8.37, 20.78], [2.07, 10.76, 22.58], [4.14, 9.56, 24.28], [2.07, 8.36, 26.09], [2.07, 10.77, 27.63], [2.07, 10.76, 7.0], [2.07, 13.15, 8.54], [0.0, 11.96, 10.38], [2.07, 10.76, 12.04], [2.07, 13.15, 13.84], [4.14, 11.96, 15.55], [2.07, 10.76, 17.31], [2.07, 13.15, 19.07], [4.14, 11.96, 20.78], [4.14, 14.35, 22.58], [2.07, 13.16, 24.26], [4.13, 11.95, 26.1], [4.13, 14.36, 27.64], [0.0, 14.35, 7.0], [0.0, 16.74, 8.54], [2.08, 15.55, 10.38], [0.0, 14.35, 12.04], [0.0, 16.74, 13.84], [2.07, 15.55, 15.55], [0.0, 14.35, 17.31], [0.0, 16.74, 19.07], [2.07, 15.55, 20.78], [2.07, 17.94, 22.58], [4.14, 16.75, 24.27], [2.07, 15.55, 26.11], [2.06, 17.94, 27.65], [2.07, 17.94, 7.0], [2.07, 20.33, 8.54], [0.0, 19.13, 10.38], [2.07, 17.94, 12.04], [2.07, 20.33, 13.84], [4.14, 19.13, 15.55], [2.07, 17.94, 17.31], [2.07, 20.33, 19.07], [4.14, 19.13, 20.78], [4.14, 21.52, 22.58], [2.07, 20.32, 24.26], [4.14, 19.12, 26.11], [4.13, 0.05, 27.61], [2.02, 17.07, 50.6], [4.09, 18.79, 50.27], [2.01, 16.64, 48.04], [4.08, 19.25, 47.73], [2.02, 18.31, 45.01], [4.09, 20.94, 44.67], [2.02, 18.78, 42.44], [4.09, 20.45, 42.1], [2.02, 17.18, 39.44], [4.09, 18.85, 39.1], [2.02, 16.7, 36.86], [4.09, 19.34, 36.53], [2.01, 18.33, 33.84], [4.08, 20.98, 33.58], [2.01, 18.81, 31.3], [4.08, 20.52, 31.03], [2.02, 12.77, 50.6], [4.09, 14.49, 50.27], [2.01, 12.34, 48.04], [4.08, 14.95, 47.73], [2.02, 14.0, 45.01], [4.09, 16.64, 44.67], [2.02, 14.48, 42.44], [4.09, 16.15, 42.1], [2.02, 12.87, 39.44], [4.09, 14.55, 39.1], [2.02, 12.4, 36.86], [4.09, 15.03, 36.53], [2.0, 14.08, 33.77], [4.08, 16.65, 33.48], [2.01, 14.51, 31.22], [4.08, 16.23, 30.89], [2.02, 8.46, 50.6], [4.09, 10.18, 50.27], [2.01, 8.04, 48.04], [4.08, 10.64, 47.73], [2.02, 9.7, 45.01], [4.09, 12.33, 44.67], [2.02, 10.17, 42.44], [4.09, 11.84, 42.1], [2.02, 8.57, 39.44], [4.09, 10.24, 39.1], [2.02, 8.09, 36.86], [4.09, 10.73, 36.53], [2.0, 9.76, 33.88], [4.08, 12.38, 33.48], [2.01, 10.16, 31.32], [4.09, 11.88, 30.93], [2.02, 4.16, 50.6], [4.09, 5.88, 50.27], [2.01, 3.73, 48.04], [4.08, 6.34, 47.73], [2.02, 5.39, 45.01], [4.09, 8.03, 44.67], [2.02, 5.87, 42.44], [4.09, 7.54, 42.1], [2.02, 4.27, 39.44], [4.09, 5.94, 39.1], [2.02, 3.79, 36.86], [4.09, 6.42, 36.53], [2.0, 5.46, 33.76], [4.08, 8.06, 33.61], [2.01, 5.96, 31.22], [4.08, 7.7, 31.02], [2.02, 21.38, 50.6], [4.09, 1.57, 50.27], [2.01, 20.95, 48.04], [4.08, 2.04, 47.73], [2.02, 1.09, 45.01], [4.09, 3.72, 44.67], [2.02, 1.57, 42.44], [4.09, 3.23, 42.1], [2.02, 21.48, 39.44], [4.09, 1.63, 39.1], [2.02, 21.01, 36.86], [4.09, 2.12, 36.53], [2.01, 1.17, 33.81], [4.08, 3.75, 33.45], [2.01, 1.54, 31.23], [4.08, 3.27, 30.89]], "relaxed_positions_A": [[0.0, 0.0, 7.0], [0.0, 2.39, 8.54], [2.08, 1.2, 10.38], [0.0, 0.0, 12.04], [0.0, 2.39, 13.84], [2.07, 1.2, 15.55], [0.0, 0.0, 17.31], [0.0, 2.39, 19.07], [2.07, 1.2, 20.78], [2.07, 3.59, 22.58], [4.15, 2.37, 24.24], [2.06, 1.24, 26.08], [2.06, 3.57, 27.64], [2.07, 3.59, 7.0], [2.07, 5.98, 8.54], [0.0, 4.78, 10.38], [2.07, 3.59, 12.04], [2.07, 5.98, 13.84], [4.14, 4.78, 15.55], [2.07, 3.59, 17.31], [2.07, 5.98, 19.07], [4.14, 4.78, 20.78], [4.14, 7.17, 22.58], [2.07, 5.96, 24.27], [4.14, 4.79, 26.1], [4.14, 7.1, 27.62], [0.0, 7.18, 7.0], [0.0, 9.57, 8.54], [2.08, 8.37, 10.38], [0.0, 7.17, 12.04], [0.0, 9.57, 13.84], [2.07, 8.37, 15.55], [0.0, 7.17, 17.31], [0.0, 9.57, 19.07], [2.07, 8.37, 20.78], [2.07, 10.76, 22.58], [4.14, 9.54, 24.29], [2.07, 8.4, 26.1], [2.08, 10.74, 27.65], [2.07, 10.76, 7.0], [2.07, 13.15, 8.54], [0.0, 11.96, 10.38], [2.07, 10.76, 12.04], [2.07, 13.15, 13.84], [4.14, 11.96, 15.55], [2.07, 10.76, 17.31], [2.07, 13.15, 19.07], [4.14, 11.96, 20.78], [4.14, 14.35, 22.58], [2.08, 13.13, 24.28], [4.12, 11.99, 26.12], [4.14, 14.32, 27.68], [0.0, 14.35, 7.0], [0.0, 16.74, 8.54], [2.08, 15.55, 10.38], [0.0, 14.35, 12.04], [0.0, 16.74, 13.84], [2.07, 15.55, 15.55], [0.0, 14.35, 17.31], [0.0, 16.74, 19.07], [2.07, 15.55, 20.78], [2.07, 17.94, 22.58], [4.14, 16.72, 24.3], [2.07, 15.59, 26.15], [2.07, 17.91, 27.68], [2.07, 17.94, 7.0], [2.07, 20.33, 8.54], [0.0, 19.13, 10.38], [2.07, 17.94, 12.04], [2.07, 20.33, 13.84], [4.14, 19.13, 15.55], [2.07, 17.94, 17.31], [2.07, 20.33, 19.07], [4.14, 19.13, 20.78], [4.14, 21.52, 22.58], [2.07, 20.3, 24.28], [4.14, 19.16, 26.13], [4.15, 0.03, 27.62], [2.0, 17.09, 50.58], [4.08, 18.81, 50.25], [2.0, 16.66, 48.03], [4.07, 19.27, 47.71], [2.0, 18.32, 44.99], [4.07, 20.96, 44.65], [2.0, 18.8, 42.42], [4.07, 20.47, 42.08], [2.01, 17.2, 39.42], [4.08, 18.87, 39.09], [2.0, 16.72, 36.85], [4.08, 19.35, 36.51], [2.01, 18.32, 33.86], [4.08, 20.98, 33.56], [2.01, 18.78, 31.31], [4.08, 20.5, 31.03], [2.0, 12.79, 50.58], [4.08, 14.5, 50.25], [2.0, 12.36, 48.03], [4.07, 14.97, 47.71], [2.0, 14.02, 44.99], [4.07, 16.65, 44.65], [2.0, 14.5, 42.42], [4.07, 16.17, 42.08], [2.01, 12.89, 39.42], [4.08, 14.56, 39.09], [2.0, 12.42, 36.85], [4.08, 15.05, 36.51], [2.01, 14.09, 33.78], [4.08, 16.64, 33.46], [2.01, 14.52, 31.21], [4.08, 16.23, 30.89], [2.0, 8.48, 50.58], [4.08, 10.2, 50.25], [2.0, 8.05, 48.03], [4.07, 10.66, 47.71], [2.0, 9.71, 44.99], [4.07, 12.35, 44.65], [2.0, 10.19, 42.42], [4.07, 11.86, 42.08], [2.01, 8.59, 39.42], [4.08, 10.26, 39.09], [2.0, 8.11, 36.85], [4.08, 10.74, 36.51], [2.01, 9.77, 33.89], [4.08, 12.39, 33.46], [2.01, 10.19, 31.33], [4.08, 11.89, 30.93], [2.0, 4.18, 50.58], [4.08, 5.9, 50.25], [2.0, 3.75, 48.03], [4.07, 6.36, 47.71], [2.0, 5.41, 44.99], [4.07, 8.04, 44.65], [2.0, 5.89, 42.42], [4.07, 7.56, 42.08], [2.01, 4.28, 39.42], [4.08, 5.96, 39.09], [2.0, 3.81, 36.85], [4.08, 6.44, 36.51], [2.01, 5.46, 33.76], [4.08, 8.06, 33.59], [2.01, 5.95, 31.21], [4.08, 7.7, 31.02], [2.0, 21.4, 50.58], [4.08, 1.59, 50.25], [2.0, 20.97, 48.03], [4.07, 2.05, 47.71], [2.0, 1.1, 44.99], [4.07, 3.74, 44.65], [2.0, 1.58, 42.42], [4.07, 3.25, 42.08], [2.01, 21.5, 39.42], [4.08, 1.65, 39.09], [2.0, 21.03, 36.85], [4.08, 2.14, 36.51], [2.01, 1.17, 33.81], [4.08, 3.75, 33.43], [2.01, 1.56, 31.22], [4.08, 3.28, 30.89]], "largest_force_eV_per_A": 0.034}, "notes_on_the_results": {"warnings": ["Spin–orbit coupling may close or invert Ge₄As₂Te₇'s gap, so its edges may be out by a few tenths of an eV.", "The comparison with measurements had no search of the whole zone, and took every spin–orbit shift from r²SCAN, so it doesn't test how the edges of Ge₄As₂Te₇ and SnS are found here."]}, "run_times": ["structure search with the learned potential PET-MAD and D3 (158 atoms): 211 s on 16 vCPUs (AMD EPYC).", "r²SCAN+rVV10 potentials and edges of a bulk crystal in our DFT code, 2 runs (8 to 13 atoms): 8 s each on 16 vCPUs (AMD EPYC, Intel Xeon).", "HSE06 band edges of a bulk crystal in our DFT code, 2 runs (8 to 13 atoms): 20 to 43 s each on 16 vCPUs (AMD EPYC, Intel Xeon).", "r²SCAN+rVV10 relaxation of a slab in our DFT code, 3 runs (78 to 158 atoms): 70 to 785 s each on 16 vCPUs (AMD EPYC, Intel Xeon).", "r²SCAN+rVV10 single point of a slab in our DFT code (158 atoms): 234 s on 60 vCPUs (Intel Xeon).", "r²SCAN+rVV10 single point of a slab in our DFT code, 2 runs (78 to 80 atoms): 57 to 78 s each on 16 vCPUs (AMD EPYC, Intel Xeon).", "HSE06 band edges of Ge₄As₂Te₇, at listed points and over the zone, in our DFT code (13 atoms): 103 s on 16 vCPUs (AMD EPYC).", "HSE06 band edges of Ge₄As₂Te₇ over the zone, without and with spin–orbit coupling, each started from r²SCAN, in our DFT code (13 atoms): 436 s on 16 vCPUs (Intel Xeon).", "HSE06 band edges of SnS, at listed points and over the zone, in our DFT code (8 atoms): 13 s on 16 vCPUs (AMD EPYC)."]}